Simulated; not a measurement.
{"property": "how strain changes a point defect's energies", "host": "β-Ga2O3", "formula": "Ga2O3", "defect": "W on a site of Ga", "symbol": "W_Ga", "method": "Plane-wave PAW DFT, in a supercell of 170 sites with one k-point away from Γ, Gaussian smearing of 0.01 eV and no symmetry, at 0 K and without vibrations, dispersion or spin–orbit coupling. Each charge starts from its own lowest site, structure and spin, which a search of many sites, rebonded shapes and random moves had found in r²SCAN and HSE06, without strain. HSE06 relaxed the atoms to 0.005 eV/Å without strain, and to 0.01 at each strain of the series. DD-r²SCAN and r²SCAN each moved the atoms again, without strain. Each method has its own lattice and elastic constants, and its cutoff's middle is 510 eV in HSE06, 570 eV in DD-r²SCAN and 570 eV in r²SCAN. DD-r²SCAN is a dielectric-dependent global hybrid on r²SCAN, whose 26.5% of exact exchange is the inverse of r²SCAN's optical permittivity. G₀W₀ gives only the slope of the host's gap, on r²SCAN's orbitals and lattice and among 4×2×2 k-points, and warned that its gap or screening isn't converged. Each relaxed cell was searched for lower electronic states, with an open shell's net spin held. A strained one starts from the unstrained structure and magnetic order, so another form may come lower under strain. Dipoles come from the stress less the perfect supercell's, averaged over the defect's own symmetry. Charged formation energies have Kumagai and Oba's correction, with r²SCAN's static permittivity and its slope in the strain. Their dipoles take the band edge's own slope, in place of the program's estimated offset.", "known_error": "Against measurements, and as a share of their mean size, HSE06 missed the volumes of 12 dopants in Si, Ge, GaAs and diamond by 20% on average, the pressure shifts of 16 levels in Si, Ge, GaAs and InP by 19%, and the traceless dipoles of 6 defects in Si and diamond by 26%, with every clear sign right. Most of those levels' shifts are largely the band's own. No other host was checked, and so no oxide or nitride.", "definitions": "Strain and stress are positive in tension. The conventional cell's a lies along x and its b in the plane of x and y, and tensors are listed as xx, yy, zz, yz, xz and xy. The elastic dipole is minus the formation energy's slope in the strain, with the atoms' chemical potentials fixed. The relaxation volume is that energy's slope in the pressure, where 1 Å³ is 6.24 meV/GPa. It's the crystal's change of volume at a fixed number of sites. An atom's listed neighbours are only its nearest, and may leave out bonds that are over about a tenth longer. A charged defect's values depend on where its electrons go, and have the Fermi level tied to the valence band's top unless they name the conduction band. Where a strain splits either edge, dipoles and slopes take its mean, while the series takes the highest valence state and the lowest conduction one. Under biaxial strain the crystal is a film on the named plane with a free face, and under uniaxial stress a bar along the named direction with free sides, both by linear elasticity. The values hold only for the printed form and its copies under the host's symmetry. Any form on an unlike site or along an unlike bond wasn't strained, though it can lie close in energy and have slopes of the other sign.", "notes": ["By the search it can also take the charge 0, at which it wasn't strained.", "All the methods share a supercell and k-point that needn't have the host's symmetry. Where an unpaired electron has nearly equal orbitals to choose from, that can pick one or turn the dipole."], "host_crystal": {"space_group": "C2/m", "a_b_c_Å": {"HSE06": [12.279, 3.042, 5.808], "DD-r²SCAN": [12.163, 3.017, 5.77], "r²SCAN": [12.256, 3.04, 5.809]}, "β_in_HSE06_degrees": 103.8, "volume_per_atom_Å3": {"HSE06": 10.53, "DD-r²SCAN": 10.28, "r²SCAN": 10.51}, "bulk_modulus_GPa": {"HSE06": 181, "DD-r²SCAN": 197, "r²SCAN": 181}, "elastic_constants_in_HSE06_GPa": {"C11": 246, "C12": 127, "C13": 135, "C15": -19, "C22": 357, "C23": 81, "C25": 14, "C33": 358, "C35": 8, "C44": 52, "C46": 18, "C55": 76, "C66": 99}, "band_gap_eV": {"HSE06": 4.19, "DD-r²SCAN": 5.74, "r²SCAN": 3.02}, "gap_under_pressure_meV_per_GPa": {"HSE06": 46.3, "DD-r²SCAN": 44.7, "r²SCAN": 45.0, "G₀W₀": 53.8}, "dipole_to_add_per_unit_charge_for_the_conduction_band_in_HSE06_eV": [8.4, 7.8, 9.0, 0.0, -0.6, 0.0]}, "states": [{"charge": 3, "net_spin_μB": 0, "structure_in_HSE06": {"point_group_within_0.1_Å": "m", "in_words": "One W has 6 O at 1.83 to 2.03 Å, and lies on a site of Ga, which in the perfect crystal has 6 neighbours at a mean 2.00 Å.", "nearest_atoms_Å": ["W 0.00 0.00 0.00", "O 0.24 1.40 -1.16", "O 0.24 -1.39 -1.16", "O -1.91 0.00 -0.26", "O 1.83 0.01 0.57", "O -0.22 -1.39 1.43", "O -0.23 1.42 1.43"]}, "Bader_charges_and_volumes_in_HSE06": "W +3.27 e and 8.4 Å³; the perfect host's Ga +2.01 e and 7.7 Å³; the perfect host's O -1.34 e and 12.4 Å³", "elastic_dipole_eV": {"HSE06": [3.7, 11.1, 10.7, 0.0, -0.1, 0.0], "r²SCAN": [3.0, 10.1, 10.5, 0.0, -0.5, 0.0]}, "relaxation_volume_Å3": {"HSE06": 6.9, "DD-r²SCAN": 6.7, "r²SCAN": 6.2}, "relaxation_volume_with_the_Fermi_level_at_the_conduction_band_Å3": {"HSE06": 29.1, "DD-r²SCAN": 28.2, "r²SCAN": 27.9}, "slopes_of_the_formation_energy": {"meV_per_%_of_biaxial_strain": {"(0 0 1)": {"HSE06": -83, "DD-r²SCAN": -91, "r²SCAN": -64}}, "meV_per_%_of_strain_under_uniaxial_stress": {"[1 0 0]": {"HSE06": 30, "DD-r²SCAN": 27, "r²SCAN": 35}}}}, {"charge": 2, "net_spin_μB": 1, "structure_in_HSE06": {"point_group_within_0.04_Å": "m", "in_words": "One W has 6 O at 1.92 to 2.07 Å, and lies on a site of Ga, which in the perfect crystal has 6 neighbours at a mean 2.00 Å. The largest moments, in μB, are 0.77 on W.", "nearest_atoms_Å": ["W 0.00 0.00 0.00", "O -1.89 0.00 -0.29", "O 0.27 1.52 -1.16", "O 0.27 -1.52 -1.17", "O 1.85 0.00 0.56", "O -0.19 -1.52 1.39", "O -0.19 1.52 1.39"]}, "Bader_charges_and_volumes_in_HSE06": "W +2.92 e and 9.6 Å³", "elastic_dipole_eV": {"HSE06": [3.0, 8.8, 6.4, 0.0, -0.4, 0.0], "DD-r²SCAN": [3.5, 9.7, 7.0, 0.0, -0.2, 0.0], "r²SCAN": [2.6, 8.7, 6.5, 0.0, -0.6, 0.0]}, "relaxation_volume_Å3": {"HSE06": 4.9, "DD-r²SCAN": 5.0, "r²SCAN": 4.8}, "relaxation_volume_with_the_Fermi_level_at_the_conduction_band_Å3": {"HSE06": 19.8, "DD-r²SCAN": 19.4, "r²SCAN": 19.2}, "slopes_of_the_formation_energy": {"meV_per_%_of_biaxial_strain": {"(0 0 1)": {"HSE06": -78, "DD-r²SCAN": -87, "r²SCAN": -71}}, "meV_per_%_of_strain_under_uniaxial_stress": {"[1 0 0]": {"HSE06": 18, "DD-r²SCAN": 16, "r²SCAN": 23}}}}, {"charge": 1, "net_spin_μB": 2, "structure_in_HSE06": {"point_group_within_0.04_Å": "1", "in_words": "One W has 6 O at 1.95 to 2.11 Å, and lies on a site of Ga, which in the perfect crystal has 6 neighbours at a mean 2.00 Å. The largest moments, in μB, are 1.55 on W.", "nearest_atoms_Å": ["W 0.00 0.00 0.00", "O 0.31 -1.52 -1.18", "O -1.95 0.05 -0.37", "O 1.93 0.00 0.64", "O 0.33 1.62 -1.21", "O -0.16 1.55 1.38", "O -0.14 -1.56 1.41"]}, "Bader_charges_and_volumes_in_HSE06": "W +2.51 e and 10.9 Å³", "elastic_dipole_eV": {"HSE06": [4.8, 8.4, 6.0, -1.3, 0.6, -0.5], "DD-r²SCAN": [5.5, 9.5, 6.8, -1.3, 0.7, -0.5], "r²SCAN": [4.6, 8.6, 6.2, -1.3, 0.5, -0.5]}, "relaxation_volume_Å3": {"HSE06": 5.5, "DD-r²SCAN": 5.7, "r²SCAN": 5.5}, "relaxation_volume_with_the_Fermi_level_at_the_conduction_band_Å3": {"HSE06": 12.9, "DD-r²SCAN": 12.9, "r²SCAN": 12.7}, "slopes_of_the_formation_energy": {"meV_per_%_of_biaxial_strain": {"(0 0 1)": {"HSE06": -97, "DD-r²SCAN": -109, "r²SCAN": -94}}, "meV_per_%_of_strain_under_uniaxial_stress": {"[1 0 0]": {"HSE06": -6, "DD-r²SCAN": -8, "r²SCAN": -3}}}}], "levels": [{"transition": "(+3/+2)", "above_the_valence_band_eV": {"HSE06": 1.96, "DD-r²SCAN": 2.44, "r²SCAN": 1.26}, "growth_of_its_distance_from_the_valence_band_meV_per_GPa": {"HSE06": -12, "DD-r²SCAN": -10, "r²SCAN": -9}, "growth_of_its_distance_from_the_conduction_band_meV_per_GPa": {"HSE06": 58, "DD-r²SCAN": 55, "r²SCAN": 54}}, {"transition": "(+2/+1)", "above_the_valence_band_eV": {"HSE06": 2.99, "DD-r²SCAN": 3.53, "r²SCAN": 2.27}, "growth_of_its_distance_from_the_valence_band_meV_per_GPa": {"HSE06": 3, "DD-r²SCAN": 4, "r²SCAN": 5}, "growth_of_its_distance_from_the_conduction_band_meV_per_GPa": {"HSE06": 43, "DD-r²SCAN": 40, "r²SCAN": 40}}], "agreement_of_the_methods": "Each of the defect's volumes and slopes has 3 methods. Of the 16 that aren't close to zero, they agree on every sign, and their range is a median 11% of the largest size. They agree on the order of the charges' volumes.", "series_in_HSE06": {"hydrostatic_pressure": {"volume_change_%": [-1.5, 0.0, 1.5], "pressure_GPa": [2.8, 0.0, -2.63], "band_gap_eV": [4.316, 4.19, 4.065], "charge_+3": {"change_in_formation_energy_meV": [121, 0, -124], "the_same_at_the_conduction_band_meV": [499, 0, -499], "mean_distance_from_W_to_its_6_nearest_O_Å": [1.919, 1.923, 1.928]}, "charge_+2": {"change_in_formation_energy_meV": [86, 0, -86], "the_same_at_the_conduction_band_meV": [338, 0, -336], "mean_distance_from_W_to_its_6_nearest_O_Å": [1.97, 1.975, 1.98]}, "charge_+1": {"change_in_formation_energy_meV": [95, 0, -91], "the_same_at_the_conduction_band_meV": [220, 0, -216], "mean_distance_from_W_to_its_6_nearest_O_Å": [2.028, 2.034, 2.04]}, "(+3/+2)_above_the_valence_band_eV": [1.927, 1.962, 2.0], "(+2/+1)_above_the_valence_band_eV": [2.995, 2.987, 2.981]}, "biaxial_strain_on_(0 0 1)": {"strain_%": [-2.0, -1.0, 0.0, 1.0, 2.0], "stress_GPa": [-7.17, -3.62, 0.0, 3.62, 7.17], "volume_change_per_unit_strain": 1.39, "band_gap_eV": [4.386, 4.293, 4.19, 4.038, 3.861], "rise_of_the_valence_top_beyond_its_mean_slope_meV": [-2, -1, 0, 41, 98], "charge_+3": {"change_in_formation_energy_meV": [144, 80, 0, 31, 97], "the_same_at_the_conduction_band_meV": [732, 389, 0, -426, -890], "mean_distance_from_W_to_its_6_nearest_O_Å": [1.915, 1.919, 1.923, 1.927, 1.93]}, "charge_+2": {"change_in_formation_energy_meV": [139, 74, 0, 1, 28], "the_same_at_the_conduction_band_meV": [531, 280, 0, -304, -630], "mean_distance_from_W_to_its_6_nearest_O_Å": [1.965, 1.97, 1.975, 1.98, 1.984]}, "charge_+1": {"change_in_formation_energy_meV": [180, 94, 0, -58, -104], "the_same_at_the_conduction_band_meV": [376, 197, 0, -210, -433], "mean_distance_from_W_to_its_6_nearest_O_Å": [2.022, 2.028, 2.034, 2.039, 2.045]}, "(+3/+2)_above_the_valence_band_eV": [1.957, 1.956, 1.962, 1.932, 1.893], "(+2/+1)_above_the_valence_band_eV": [3.028, 3.006, 2.987, 2.928, 2.854]}, "uniaxial_stress_along_[1 0 0]": {"strain_%": [-1.0, 0.0, 1.0], "stress_GPa": [-1.6, 0.0, 1.59], "volume_change_per_unit_strain": 0.39, "band_gap_eV": [4.221, 4.19, 4.157], "charge_+3": {"change_in_formation_energy_meV": [-34, 0, 35], "the_same_at_the_conduction_band_meV": [58, 0, -65], "mean_distance_from_W_to_its_6_nearest_O_Å": [1.922, 1.923, 1.923]}, "charge_+2": {"change_in_formation_energy_meV": [-20, 0, 22], "the_same_at_the_conduction_band_meV": [42, 0, -44], "mean_distance_from_W_to_its_6_nearest_O_Å": [1.974, 1.975, 1.975]}, "charge_+1": {"change_in_formation_energy_meV": [6, 0, -3], "the_same_at_the_conduction_band_meV": [37, 0, -37], "mean_distance_from_W_to_its_6_nearest_O_Å": [2.032, 2.034, 2.035]}, "(+3/+2)_above_the_valence_band_eV": [1.977, 1.962, 1.949], "(+2/+1)_above_the_valence_band_eV": [3.012, 2.987, 2.961]}}, "run_times": ["HSE06 relaxation and search for lower states of the perfect supercell, in the DFT code (170 atoms): 29 s on one H200.", "HSE06 relaxation and search for lower states, in the DFT code, 3 runs (170 atoms): 30 to 55 s each on one H200.", "HSE06 relaxations and searches for lower states under strain of the perfect supercell, in the DFT code, 2 runs (170 atoms): 53 to 57 s each on one H200.", "HSE06 relaxations and searches for lower states under strain of the perfect supercell, in the DFT code (170 atoms): 91 s on one H100.", "HSE06 relaxations and searches for lower states under strain, in the DFT code, 3 runs (170 atoms): 206 to 333 s each on one H200.", "DD-r²SCAN relaxation and search for lower states of the perfect supercell, in the DFT code (170 atoms): 42 s on one H200.", "DD-r²SCAN relaxation and search for lower states, in the DFT code, 3 runs (170 atoms): 52 to 75 s each on one H200.", "r²SCAN relaxation and search for lower states of the perfect supercell, in the DFT code (170 atoms): 139 s on 8 vCPUs (AMD EPYC).", "r²SCAN relaxation and search for lower states, in the DFT code, 3 runs (170 atoms): 285 to 415 s each on 8 vCPUs (AMD EPYC, Intel Xeon)."]}